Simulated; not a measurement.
{"formula": "LaMnOTe2", "space_group": "C2/m", "property": "phonon spectrum", "method": {"name": "harmonic phonons by finite displacements in r²SCAN", "program": "The DFT code for the forces and phonopy 4.13 for the interpolation, with our own scripts for the force constants and sums", "known_error": "In our tests on crystals that r²SCAN makes magnetic metals, the highest optical frequency at Γ, without any longitudinal shift, was typically 4% from the measured one and at worst 19% (12 crystals), but it gave a stable ferromagnet (hcp Co) a large imaginary mode in two programs."}, "notes": ["The force constants are from frozen waves at 6 distinct wavevectors, on a superlattice that is at least 8 Å across. The softest waves were calculated again with more k-points.", "The electrons are smeared by 0.15 eV, which weakens any anomaly that comes from the Fermi surface.", "On a superlattice under 10 Å across the displacements may be off by 5% or more, since it has few of the long waves on which they rest.", "The sums over the modes are given whether or not the crystal survives to each temperature, and leave out anharmonicity, thermal expansion, the electrons' part and the spins' part.", "The k-points can move a metal's low modes far: in our tests a denser mesh raised one by half in one metal, and made a large imaginary one real in another.", "An instability that the Fermi surface causes between the calculated wavevectors could be missed, as could a weak one to a uniform strain.", "The Debye temperature is that of a Debye spectrum with the same mean frequency, and can lie far from the usual one, which rests on the sound waves.", "The dispersion's lines are in the reciprocal axes of the conventional cell, and run from Γ up to the wave that doubles the primitive cell. A point with * is interpolated, which is least sure for the lowest branches, and can make a real mode imaginary. On a superlattice under 10 Å across, a low mode with * can be off by half or more, as one was in our test of HfVGe.", "Wavevectors q are in the reciprocal axes of the conventional cell.", "The values leave out spin–orbit coupling.", "The remaining notes are on the crystal's structure and ground state.", "r²SCAN can give a metal moments that are too large, or that the real one lacks, and can choose the wrong order."], "structure": {"cell": {"a": 12.344, "b": 4.124, "c": 9.196, "beta": 90.41}, "sites": [["La", "4i", 0.2253, 0, 0.333], ["Mn", "2a", 0, 0, 0], ["Mn", "2d", 0, 0.5, 0.5], ["O", "4i", 0.3259, 0, 0.5553], ["Te", "4i", 0.0472, 0, 0.7027], ["Te", "4i", 0.3547, 0, 0.9682]], "relaxed_in": "r²SCAN", "starting_structure": "a guess, made by putting other elements into another crystal's structure, and relaxing or resizing it with learned potentials"}, "values": {"has_imaginary_modes": false, "highest_frequency_cm-1": 428, "optical_frequencies_at_gamma_cm-1": [51, 58, 61, 65, 72, 76, 84, 89, 91, 98, 107, 108, 116, 132, 142, 165, 174, 174, 183, 189, 209, 281, 287, 301, 349, 349, 393], "frequencies_at_zone_boundary_cm-1": {"q = (0, 0, 1/2)": [25, 32, 36, 42, 50, 64, 71, 72, 76, 83, 87, 94, 107, 107, 110, 114, 127, 142, 161, 173, 180, 183, 190, 209, 280, 288, 300, 349, 349, 402], "q = (1, 0, 0)": [43, 44, 56, 60, 72, 77, 77, 81, 87, 93, 96, 96, 96, 103, 103, 105, 119, 120, 174, 174, 182, 184, 195, 200, 283, 288, 306, 350, 358, 375], "q = (1, 0, 1/2)": [46, 60, 61, 65, 65, 67, 71, 85, 90, 91, 95, 98, 98, 105, 105, 109, 117, 119, 174, 174, 182, 184, 192, 199, 286, 288, 303, 350, 357, 380], "q = (1/2, 1/2, 0)": [66, 68, 73, 77, 78, 85, 85, 91, 94, 95, 98, 99, 103, 105, 106, 118, 119, 164, 171, 180, 185, 186, 190, 202, 261, 273, 294, 294, 422, 426], "q = (1/2, 1/2, 1/2)": [68, 69, 70, 74, 81, 82, 90, 90, 93, 95, 98, 102, 104, 107, 108, 109, 115, 164, 175, 178, 187, 189, 190, 203, 264, 273, 294, 295, 423, 428]}, "dispersion_cm-1": {"(ζ, 0, 0)": {"ζ = 0": [0, 0, 0, 51, 58, 61, 65, 72, 76, 84, 89, 91, 98, 107, 108, 116, 132, 142, 165, 174, 174, 183, 189, 209, 281, 287, 301, 349, 349, 393], "ζ = 1/2*": [23, 32, 43, 63, 64, 64, 68, 77, 83, 83, 89, 92, 102, 105, 106, 117, 123, 129, 173, 174, 178, 187, 188, 204, 282, 288, 303, 349, 353, 384], "ζ = 1": [43, 44, 56, 60, 72, 77, 77, 81, 87, 93, 96, 96, 96, 103, 103, 105, 119, 120, 174, 174, 182, 184, 195, 200, 283, 288, 306, 350, 358, 375]}, "(0, ζ, 0)": {"ζ = 0": [0, 0, 0, 51, 58, 61, 65, 72, 76, 84, 89, 91, 98, 107, 108, 116, 132, 142, 165, 174, 174, 183, 189, 209, 281, 287, 301, 349, 349, 393], "ζ = 1/2*": [67, 67, 77, 79, 80, 82, 85, 89, 90, 96, 98, 99, 102, 104, 112, 113, 122, 164, 172, 175, 185, 187, 192, 201, 263, 271, 293, 296, 423, 426], "ζ = 1": [43, 44, 56, 60, 72, 77, 77, 81, 87, 93, 96, 96, 96, 103, 103, 105, 119, 120, 174, 174, 182, 184, 195, 200, 283, 288, 306, 350, 358, 375]}, "(0, 0, ζ)": {"ζ = 0": [0, 0, 0, 51, 58, 61, 65, 72, 76, 84, 89, 91, 98, 107, 108, 116, 132, 142, 165, 174, 174, 183, 189, 209, 281, 287, 301, 349, 349, 393], "ζ = 1/4*": [15, 19, 31, 44, 51, 65, 69, 72, 78, 83, 86, 92, 103, 107, 109, 115, 129, 142, 163, 174, 177, 183, 189, 209, 281, 287, 301, 349, 349, 397], "ζ = 1/2": [25, 32, 36, 42, 50, 64, 71, 72, 76, 83, 87, 94, 107, 107, 110, 114, 127, 142, 161, 173, 180, 183, 190, 209, 280, 288, 300, 349, 349, 402]}}, "density_of_states": {"bin_width_cm-1": 25, "percent_of_modes": [1, 3, 13, 20, 19, 2, 6, 14, 2, 0, 3, 7, 2, 1, 2, 2, 3, 1]}, "mean_frequency_cm-1": 156, "mean_frequency_by_element_cm-1": {"La": 113, "Mn": 159, "O": 320, "Te": 94}, "debye_temperature_of_the_mean_frequency_K": 300, "widest_gap_cm-1": 51, "branch_groups": [{"branches": 24, "range_cm-1": [0, 209], "kinetic_energy_percent": {"Te": 50, "Mn": 25, "La": 24}}, {"branches": 6, "range_cm-1": [260, 428], "kinetic_energy_percent": {"O": 96}}], "zero_point_energy_meV_per_atom": 29.1, "vibrational_free_energy_meV_per_atom": {"50 K": 28, "100 K": 23, "200 K": 0, "298 K": -34, "600 K": -180, "1000 K": -433}, "vibrational_entropy_J_per_K_mol_atoms": {"50 K": 5.4, "100 K": 14.7, "200 K": 28.3, "298 K": 37.4, "600 K": 54.3, "1000 K": 66.9}, "isochoric_heat_capacity_J_per_K_mol_atoms": {"50 K": 9.7, "100 K": 16.9, "200 K": 21.9, "298 K": 23.4, "600 K": 24.5, "1000 K": 24.8}, "isochoric_specific_heat_at_298_K_J_per_g_K": 0.252, "mean_on_site_force_constant_N_per_m": {"La": 128, "Mn": 89, "O": 101, "Te": 76}, "rms_displacement_along_one_axis_at_298_K_Å": {"La": 0.095, "Mn": 0.103, "O": 0.101, "Te": 0.102}, "rms_displacement_along_one_axis_at_0_K_Å": {"La": 0.037, "Mn": 0.048, "O": 0.061, "Te": 0.04}, "rms_displacement_by_axis_at_298_K_Å": {"La": {"a": 0.097, "b": 0.084, "c": 0.104}, "Mn": {"a": 0.104, "b": 0.098, "c": 0.108}, "O": {"a": 0.106, "b": 0.09, "c": 0.107}, "Te": {"a": 0.097, "b": 0.1, "c": 0.11}}}, "ground_state": {"method": "r²SCAN", "program": "dft", "energy_above_hull_meV_per_atom": 61, "magnetic_order": "ferromagnetic"}, "notes_on_the_results": {"notes": ["The zone's boundary is listed only where a wave doubles the cell. The softest mode there has 46% of its kinetic energy on La and 40% on Te, and moves the atoms mostly along a.", "The forces are those of its calculated ferromagnetic order at 0 K."]}, "run_times": {"this_property": ["r²SCAN single point, 101 runs (spin-polarised): from 24 s (10 atoms, 320 k-points) to 4.3 min (20 atoms, 336 k-points) on 16 vCPUs (AMD EPYC), summing to 3.2 h.", "phonopy, phonon spectrum and thermal properties from given force constants (10 atoms): 2 s on 4 vCPUs (AMD EPYC).", "phonopy, phonon density of states from given force constants (10 atoms): 1 s on 4 vCPUs (AMD EPYC).", "phonopy, phonon dispersion from given force constants (10 atoms): 1 s on 4 vCPUs (AMD EPYC).", "Together these used 51 vCPU-hours."]}}